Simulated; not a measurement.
{"series": "Adsorption of trimethylsilyl compounds, Me3SiX, on hydroxylated monoclinic HfO₂(001), with 7.6 bridging OH per nm², beyond DFT", "what_changes": "the group X", "about": "These values are gathered from the members' own records, and the series may have further members that aren't given here. A pair of members is compared in the methods that have both. The methods disagree on it if two put it in opposite orders, each by more than any stated margin, and it's otherwise too close to tell if one is within that margin. Signs are counted likewise. A percentage is null where the mean size is within the margin. Agreement between methods doesn't show that they're right.", "quantities": [{"quantity": "adsorption energy, in eV", "methods_and_checks": ["Plane-wave PAW DFT, with one adsorbate in a periodic slab's cell. A learned potential proposed the poses, r²SCAN+rVV10 relaxed the best, and the other functionals took its lowest structure, which they relaxed again on metals and left as it was elsewhere, so another form may be lower in them. Each value is for the lowest structure found in which the adsorbate stays whole, counted from the clean slab and the free adsorbate, and is negative for binding. A member that reacted in every start, or in effect in its lowest structure, is missing. Reactions weren't searched for and no barrier was calculated, so a member with no remark on a lower product may be only metastable too. Members can also differ in their cell, as each one's coverage shows, and unlike surfaces in their slab's thickness and in how fully they're ended. The methods beyond DFT are single points on r²SCAN+rVV10's structures. The RPA takes the whole slab and PBEsol's orbitals, and rSE adds renormalised single excitations. A CCSD(T)-corrected value is RPA+rSE's on the slab, or failing that r²SCAN+rVV10's, plus CCSD(T)'s difference from it on a capped cluster."], "members": [{"member": "SiMe3Cl", "note": "0.9 per nm²; Cl partly bonded to the surface's Hf at 3.17 Å, hydrogen-bonded; the search also met a lower product of a reaction, at -1.40 eV in r²SCAN+rVV10; in r²SCAN+rVV10 its class is unchecked against measurements; in RPA+rSE its class is unchecked against measurements", "RPA+rSE": -0.63, "RPA": -0.47, "r²SCAN+rVV10": -0.66, "rev-vdW-DF2": -0.54, "RPBE-D3": -0.57, "HSE06-D3": -0.75, "ωB97M-V": -0.71}, {"member": "SiMe3(NMe2)", "note": "0.9 per nm²; H partly bonded to the surface's Hf at 2.68 Å, hydrogen-bonded; in r²SCAN+rVV10 its class is unchecked against measurements; in RPA+rSE its class is unchecked against measurements", "RPA+rSE": -0.93, "RPA": -0.7, "r²SCAN+rVV10": -0.98, "rev-vdW-DF2": -0.85, "RPBE-D3": -0.92, "HSE06-D3": -1.08, "ωB97M-V": -0.97}], "agreement": {"margin": 0.05, "all methods": {"on_each_member's_sign": {"agree": 2, "disagree": 0}, "on_each_pair's_order": {"agree": 1, "disagree": 0}}, "RPA against RPA+rSE": {"on_each_member's_sign": {"agree": 2, "disagree": 0}, "on_each_pair's_order": {"agree": 1, "disagree": 0}, "mean_difference": 0.195, "mean_absolute_difference_as_percent_of_the_mean_size": 25.0, "mean_absolute_difference_in_changes_between_members_as_percent_of_their_mean_size": 23.3}, "r²SCAN+rVV10 against RPA+rSE": {"on_each_member's_sign": {"agree": 2, "disagree": 0}, "on_each_pair's_order": {"agree": 1, "disagree": 0}, "mean_difference": -0.04, "mean_absolute_difference_as_percent_of_the_mean_size": 5.1, "mean_absolute_difference_in_changes_between_members_as_percent_of_their_mean_size": 6.7}, "rev-vdW-DF2 against RPA+rSE": {"on_each_member's_sign": {"agree": 2, "disagree": 0}, "on_each_pair's_order": {"agree": 1, "disagree": 0}, "mean_difference": 0.085, "mean_absolute_difference_as_percent_of_the_mean_size": 10.9, "mean_absolute_difference_in_changes_between_members_as_percent_of_their_mean_size": 3.3}, "RPBE-D3 against RPA+rSE": {"on_each_member's_sign": {"agree": 2, "disagree": 0}, "on_each_pair's_order": {"agree": 1, "disagree": 0}, "mean_difference": 0.035, "mean_absolute_difference_as_percent_of_the_mean_size": 4.5, "mean_absolute_difference_in_changes_between_members_as_percent_of_their_mean_size": 16.7}, "HSE06-D3 against RPA+rSE": {"on_each_member's_sign": {"agree": 2, "disagree": 0}, "on_each_pair's_order": {"agree": 1, "disagree": 0}, "mean_difference": -0.135, "mean_absolute_difference_as_percent_of_the_mean_size": 17.3, "mean_absolute_difference_in_changes_between_members_as_percent_of_their_mean_size": 10.0}, "ωB97M-V against RPA+rSE": {"on_each_member's_sign": {"agree": 2, "disagree": 0}, "on_each_pair's_order": {"agree": 1, "disagree": 0}, "mean_difference": -0.06, "mean_absolute_difference_as_percent_of_the_mean_size": 7.7, "mean_absolute_difference_in_changes_between_members_as_percent_of_their_mean_size": 13.3}}}]}